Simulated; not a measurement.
{"material": "P4₂/mnm IrO₂(100) on Cmc2₁ ZrGeTe₄(010)", "family": "metals on semiconductors and insulators", "design": {"substrate": "ZrGeTe4", "film": "IrO2", "fit": 1}, "method": "One abrupt interface between two stoichiometric slabs in vacuum, at 0 K, with the film strained to the substrate. Each crystal was relaxed beforehand in r²SCAN+rVV10 in VASP. The learned potential PET-MAD ranked its faces and endings, and with D3 chose the arrangement, and but for a ferromagnet set the film's thinning and inner displacements and each slab's far face, which DFT holds as they are. r²SCAN+rVV10 in our DFT code (PAW, 480 eV, dipole correction) relaxed up to 6 Å on each side of the interface, and the same atoms of each slab alone, for up to three pairs of endings. The values are those of the pair with the highest work of separation less what its two cuts cost in the potential. Band edges are those of the unstrained bulk crystals in HSE06, plus any spin–orbit shift from r²SCAN in VASP, lined up by the atoms' potentials in each slab's middle, and followed to the interface along any field there.", "check_against_measurements": {"summary": "The barriers were compared with published measurements on 249 pairs, whatever face was measured and with a pair's two barriers related by its measured gap, and were 0.45 eV off for electrons and 0.53 for holes (root mean square), with the largest misses on wide gaps. Their differences between two substrates under one metal beat predicting none, though for electrons only narrowly without the gaps of over 5 eV, but those between two metals on one substrate didn't: they were 0.44 eV off against 0.38, though 70% of those measured at 0.2 eV or more had the right sign. The works were compared with those of 62 pairs, mostly from liquid drops on ceramics or glass and then raised by 28% (the median by which the solid metals' calculated surface energies exceed their liquids' measured surface tensions), and were 0.76 J/m² too high on average, most of all on nitrides, SiC and diamond, and their differences were worse than predicting none (1.04 against 0.54 J/m²). The dipole is unchecked. Where two metals' barriers were calculated to differ by 0.65 eV or more, the measured difference was typically a third of that, so a ranking of metals is the calculation's, and may not hold in real contacts. The 25 electron barriers that were calculated at 0.6 eV or less, with 1.5 eV or more for holes, were 0.5 eV too low on average. About a fifth of the library was added after this comparison: most of its magnets, ordered alloys and semimetals, every crystal of over 24 atoms, and those with Pr, Nd or a noble gas. Eleven electron barriers with those metals, seven of them Cr's, were then 0.77 eV off, or 0.43 without Cr on BN, which was 2.2 eV too low. Three more were stopped unfinished.", "properties": {"electron barrier": {"bar": "missed, with an error in a change of substrate of 0.63 eV, against a bar of 0.40 and 1.31 for predicting no change", "least_change_taken_as_resolved": "0.65 eV"}, "hole barrier": {"bar": "missed, with an error in a change of substrate of 0.80 eV, against a bar of 0.40 and 1.71 for predicting no change", "least_change_taken_as_resolved": "0.8 eV"}}, "failed": {"a barrier's change between two metals on one substrate": "an error of 0.44 eV, against a bar of 0.40 and 0.38 for predicting no change", "work of separation": "an error in a change of 1.04 J/m², against a bar of 0.45 and 0.54 for predicting no change"}}, "known_limit": "Against measurements of liquid metals on crystals with a gap, this method's works of separation did worse than predicting no change. They are those of ideal, clean faces, and can be many times the measured ones, above all on diamond, SiC and nitrides. Our DFT code often warns that a k-mesh, which is shifted off Γ, lacks the crystal's symmetry. For 107 bulk crystals with that warning, the HSE06 gaps were within 0.1 eV of VASP's. Its effect on the slabs is untested.", "warnings": ["Spin–orbit coupling may close or invert ZrGeTe₄'s gap, which these edges don't allow for, so they may be out by a few tenths of an eV.", "Nothing tests whether the two crystals would react, or whether this interface could be grown. Other faces, endings or oxygen contents can give very different values."], "caution": "Some of these results are doubtful; see the notes after them.", "substrate": {"formula": "ZrGeTe4", "space_group": "Cmc2_1", "lattice_lengths_A": [3.995, 16.255, 11.091], "face": "(010)", "cells_in_the_ending": 1, "outer_planes_before_relaxing": "Te, Te at 1.3 Å, Te at 1.7 Å, Zr at 2.2 Å", "hse06_gap_eV": 0.64, "spin_orbit_coupling_included": true, "bare_ionisation_energy_eV": 4.76, "bare_electron_affinity_eV": 4.12}, "film": {"formula": "IrO2", "space_group": "P4_2/mnm", "lattice_lengths_A": [4.47, 4.47, 3.159], "face": "(100)", "cells_in_the_ending": 1, "outer_planes_before_relaxing": "O, Ir at 0.9 Å, O at 1.7 Å, O at 2.2 Å", "bare_work_function_eV": 6.27}, "fit": "6 cells of IrO₂(100) on 2 of ZrGeTe₄(010), with [01-2] along [100], in 88.6 Å² and 180 atoms; the film is strained by +3.2% and +1.3% in the plane and −2.8% along its normal", "values": {"electron_barrier_eV": 0.57, "hole_barrier_eV": 0.07, "work_of_separation_J_per_m2": 0.68, "shortest_distance_across_A": 2.08, "interface_dipole_eV": 1.58}, "standard_errors": {"electron_barrier_eV": 0.2, "hole_barrier_eV": 0.2}, "definitions": {"electron_barrier_eV": "The substrate's conduction edge less the Fermi level.", "hole_barrier_eV": "The Fermi level less the substrate's valence edge.", "work_of_separation_J_per_m2": "The energy to part the interface into two relaxed slabs, with the film still strained.", "shortest_distance_across_A": "The shortest distance between an atom of the substrate and one of the film.", "interface_dipole_eV": "How far joining raises the film's levels against the substrate's, from where a common vacuum level puts them.", "standard_errors": "Rough allowances for tied endings, a field in a slab or charge in r²SCAN's bands. They aren't statistical, and leave out the method's own error."}, "search": ["the learned potential PET-MAD, with D3's dispersion, relaxed 32 placings, and has a work of separation of 0.58 J/m² for this one", "ZrGeTe₄ ends, before relaxing and in one cell of its face, in Te, Te at 1.3 Å, Te at 1.7 Å, Zr at 2.2 Å", "IrO₂ ends, before relaxing and in one cell of its face, in O, Ir at 0.9 Å, O at 1.7 Å, O at 2.2 Å"], "other_endings": [], "bonding": "shortest distance across 2.08 Å (O–Te, the film's atom first); contacts within 1.17 times their covalent radii and 0.7 Å of both atoms' shortest: O–Te 1.1 per nm² at 2.08 Å, O–Zr 1.1 per nm² at 2.11 Å, Ir–Te 3.4 per nm² at 2.50–3.19 Å", "structure": {"cell_A": [[7.99, 0.0, 0.0], [0.0, 11.091, 0.0], [0.0, 0.0, 50.4]], "symbols": "Te Te Te Zr Te Ge Ge Te Zr Te Te Te Te Te Te Zr Te Ge Ge Te Zr Te Te Te Te Te Te Zr Te Ge Ge Te Zr Te Te Te Te Te Te Zr Te Ge Ge Te Zr Te Te Te Te Te Te Zr Te Ge Ge Te Zr Te Te Te Te Te Te Zr Te Ge Ge Te Zr Te Te Te O Ir O O Ir O O Ir O O Ir O O Ir O O Ir O O Ir O O Ir O O Ir O O Ir O O Ir O O Ir O O Ir O O Ir O O Ir O O Ir O O Ir O O Ir O O Ir O O Ir O O Ir O O Ir O O Ir O O Ir O O Ir O O Ir O O Ir O O Ir O O Ir O O Ir O O Ir O O Ir O O Ir O O Ir O O Ir O O Ir O", "substrate_atoms": 72, "positions_from_the_learned_potential_A": [[4.0, 10.73, 6.53], [4.0, 2.08, 7.77], [1.99, 8.04, 8.13], [2.0, 0.02, 8.65], [2.0, 4.7, 9.77], [3.99, 7.69, 9.89], [2.0, 2.13, 10.57], [4.0, 10.26, 10.69], [4.0, 5.55, 11.8], [4.0, 2.52, 12.32], [2.0, 7.61, 12.65], [2.0, 5.22, 13.98], [2.0, 10.76, 14.57], [2.0, 2.07, 15.91], [0.0, 8.07, 16.24], [4.0, 0.01, 16.76], [0.0, 4.7, 17.89], [2.0, 7.66, 17.99], [0.0, 2.12, 18.69], [2.0, 10.24, 18.79], [2.0, 5.55, 19.92], [2.0, 2.52, 20.44], [4.0, 7.61, 20.78], [4.0, 5.22, 22.11], [4.0, 10.76, 22.7], [4.0, 2.07, 24.03], [2.0, 8.07, 24.37], [2.01, 11.08, 24.84], [2.15, 4.74, 26.26], [4.01, 7.72, 26.2], [2.13, 2.12, 26.72], [4.0, 10.31, 26.92], [3.95, 5.4, 28.72], [3.93, 2.34, 28.74], [2.05, 7.71, 28.64], [1.15, 5.67, 30.33], [0.01, 10.73, 6.53], [0.0, 2.08, 7.77], [5.99, 8.04, 8.13], [5.99, 0.02, 8.65], [5.99, 4.7, 9.77], [7.99, 7.69, 9.89], [5.99, 2.13, 10.57], [0.0, 10.26, 10.69], [7.99, 5.55, 11.8], [7.99, 2.52, 12.32], [5.99, 7.61, 12.65], [5.99, 5.22, 13.98], [5.99, 10.76, 14.57], [5.99, 2.07, 15.91], [4.0, 8.07, 16.24], [7.99, 0.01, 16.76], [4.0, 4.7, 17.89], [5.99, 7.66, 17.99], [4.0, 2.12, 18.69], [5.99, 10.24, 18.79], [5.99, 5.55, 19.92], [5.99, 2.52, 20.44], [7.99, 7.61, 20.78], [7.99, 5.22, 22.11], [7.99, 10.76, 22.7], [7.99, 2.07, 24.03], [5.99, 8.07, 24.37], [5.97, 11.08, 24.86], [5.73, 4.66, 26.16], [7.97, 7.73, 26.1], [5.95, 2.07, 26.83], [7.98, 10.27, 26.88], [7.84, 5.53, 27.86], [0.11, 2.35, 28.39], [5.98, 7.53, 29.07], [6.33, 4.17, 30.02], [3.84, 7.89, 43.87], [5.5, 8.35, 42.91], [4.69, 6.68, 42.09], [4.65, 9.5, 41.63], [2.85, 9.24, 40.75], [6.36, 7.17, 39.9], [3.68, 8.09, 39.4], [5.52, 8.32, 38.56], [4.69, 6.67, 37.76], [4.69, 9.44, 37.19], [2.86, 9.23, 36.39], [6.35, 7.16, 35.55], [3.69, 8.07, 35.06], [5.51, 8.31, 34.21], [4.65, 6.71, 33.35], [4.67, 9.44, 32.89], [2.83, 9.28, 32.06], [6.35, 7.22, 31.14], [3.84, 2.34, 43.87], [5.5, 2.81, 42.91], [4.69, 1.14, 42.09], [4.65, 3.95, 41.63], [2.85, 3.7, 40.75], [6.36, 1.62, 39.9], [3.68, 2.55, 39.4], [5.52, 2.77, 38.56], [4.69, 1.13, 37.76], [4.69, 3.89, 37.19], [2.86, 3.69, 36.38], [6.35, 1.62, 35.54], [3.7, 2.54, 35.03], [5.52, 2.77, 34.18], [4.64, 1.18, 33.3], [4.7, 3.9, 32.81], [2.86, 3.63, 32.03], [6.48, 1.34, 31.06], [6.51, 9.74, 43.87], [0.17, 10.2, 42.91], [7.36, 8.53, 42.09], [7.32, 0.26, 41.63], [5.51, 0.0, 40.75], [1.03, 9.02, 39.9], [6.35, 9.94, 39.4], [0.19, 10.17, 38.56], [7.36, 8.52, 37.76], [7.36, 0.2, 37.19], [5.52, 11.08, 36.39], [1.02, 9.0, 35.55], [6.35, 9.92, 35.06], [0.18, 10.15, 34.22], [7.32, 8.57, 33.34], [7.33, 0.17, 32.88], [5.48, 11.07, 32.06], [1.13, 8.94, 31.14], [6.51, 4.19, 43.87], [0.17, 4.66, 42.91], [7.36, 2.99, 42.09], [7.32, 5.8, 41.63], [5.51, 5.55, 40.75], [1.03, 3.47, 39.9], [6.35, 4.4, 39.4], [0.19, 4.62, 38.56], [7.36, 2.97, 37.76], [7.36, 5.74, 37.19], [5.52, 5.53, 36.38], [1.03, 3.46, 35.53], [6.36, 4.38, 35.04], [0.2, 4.61, 34.18], [7.31, 3.03, 33.29], [7.32, 5.79, 32.88], [5.54, 5.54, 31.99], [1.13, 3.28, 31.09], [1.18, 0.49, 43.87], [2.84, 0.96, 42.91], [2.03, 10.38, 42.09], [1.99, 2.11, 41.63], [0.19, 1.85, 40.75], [3.69, 10.86, 39.9], [1.02, 0.7, 39.4], [2.85, 0.92, 38.56], [2.03, 10.37, 37.76], [2.03, 2.05, 37.19], [0.19, 1.84, 36.38], [3.69, 10.86, 35.55], [1.03, 0.69, 35.05], [2.85, 0.92, 34.21], [1.98, 10.42, 33.35], [2.02, 2.02, 32.85], [0.15, 1.8, 32.06], [3.84, 10.62, 31.06], [1.18, 6.04, 43.87], [2.84, 6.5, 42.91], [2.03, 4.83, 42.09], [1.99, 7.65, 41.63], [0.19, 7.4, 40.75], [3.69, 5.32, 39.9], [1.02, 6.25, 39.4], [2.85, 6.47, 38.56], [2.03, 4.82, 37.76], [2.03, 7.59, 37.19], [0.19, 7.38, 36.38], [3.69, 5.31, 35.54], [1.03, 6.22, 35.04], [2.86, 6.46, 34.19], [2.0, 4.88, 33.28], [2.03, 7.62, 32.88], [0.23, 7.4, 32.01], [3.81, 5.19, 30.9]], "relaxed_positions_A": [[4.0, 10.73, 6.53], [4.0, 2.08, 7.77], [1.99, 8.04, 8.13], [2.0, 0.02, 8.65], [2.0, 4.7, 9.77], [3.99, 7.69, 9.89], [2.0, 2.13, 10.57], [4.0, 10.26, 10.69], [4.0, 5.55, 11.8], [4.0, 2.52, 12.32], [2.0, 7.61, 12.65], [2.0, 5.22, 13.98], [2.0, 10.76, 14.57], [2.0, 2.07, 15.91], [0.0, 8.07, 16.24], [4.0, 0.01, 16.76], [0.0, 4.7, 17.89], [2.0, 7.66, 17.99], [0.0, 2.12, 18.69], [2.0, 10.24, 18.79], [2.0, 5.55, 19.92], [2.0, 2.52, 20.44], [4.0, 7.61, 20.78], [4.0, 5.22, 22.11], [4.0, 10.76, 22.7], [4.0, 2.07, 24.03], [2.0, 8.07, 24.37], [2.02, 11.08, 24.87], [2.17, 4.75, 26.29], [4.01, 7.67, 26.19], [2.17, 2.12, 26.76], [3.99, 10.28, 26.93], [3.94, 5.44, 28.8], [3.94, 2.33, 28.85], [2.11, 7.78, 28.71], [1.13, 5.73, 30.34], [0.01, 10.73, 6.53], [0.0, 2.08, 7.77], [5.99, 8.04, 8.13], [5.99, 0.02, 8.65], [5.99, 4.7, 9.77], [7.99, 7.69, 9.89], [5.99, 2.13, 10.57], [0.0, 10.26, 10.69], [7.99, 5.55, 11.8], [7.99, 2.52, 12.32], [5.99, 7.61, 12.65], [5.99, 5.22, 13.98], [5.99, 10.76, 14.57], [5.99, 2.07, 15.91], [4.0, 8.07, 16.24], [7.99, 0.01, 16.76], [4.0, 4.7, 17.89], [5.99, 7.66, 17.99], [4.0, 2.12, 18.69], [5.99, 10.24, 18.79], [5.99, 5.55, 19.92], [5.99, 2.52, 20.44], [7.99, 7.61, 20.78], [7.99, 5.22, 22.11], [7.99, 10.76, 22.7], [7.99, 2.07, 24.03], [5.99, 8.07, 24.37], [5.97, 11.08, 24.89], [5.72, 4.63, 26.2], [7.97, 7.71, 26.11], [5.97, 2.05, 26.93], [7.99, 10.26, 26.89], [7.83, 5.47, 27.89], [0.16, 2.3, 28.47], [6.02, 7.55, 29.12], [6.34, 4.11, 30.07], [3.83, 7.88, 43.84], [5.48, 8.35, 42.88], [4.68, 6.68, 42.07], [4.64, 9.49, 41.61], [2.83, 9.24, 40.73], [6.34, 7.16, 39.88], [3.67, 8.09, 39.38], [5.5, 8.31, 38.54], [4.67, 6.67, 37.73], [4.68, 9.43, 37.17], [2.84, 9.22, 36.37], [6.34, 7.15, 35.53], [3.67, 8.07, 35.04], [5.48, 8.31, 34.19], [4.62, 6.72, 33.33], [4.65, 9.45, 32.87], [2.81, 9.28, 32.06], [6.32, 7.24, 31.15], [3.83, 2.34, 43.84], [5.48, 2.8, 42.88], [4.68, 1.13, 42.07], [4.64, 3.95, 41.61], [2.83, 3.69, 40.73], [6.34, 1.62, 39.88], [3.67, 2.54, 39.38], [5.5, 2.77, 38.54], [4.67, 1.12, 37.73], [4.68, 3.89, 37.17], [2.84, 3.68, 36.36], [6.34, 1.61, 35.53], [3.68, 2.54, 35.02], [5.5, 2.76, 34.18], [4.63, 1.16, 33.33], [4.68, 3.88, 32.8], [2.84, 3.63, 32.02], [6.43, 1.4, 31.09], [6.49, 9.73, 43.84], [0.16, 10.2, 42.88], [7.34, 8.53, 42.07], [7.3, 0.25, 41.61], [5.5, -0.0, 40.73], [1.01, 9.01, 39.88], [6.33, 9.94, 39.38], [0.17, 10.16, 38.54], [7.34, 8.51, 37.73], [7.34, 0.19, 37.17], [5.5, 11.08, 36.37], [1.01, 8.99, 35.54], [6.34, 9.92, 35.04], [0.15, 10.15, 34.21], [7.29, 8.59, 33.35], [7.31, 0.18, 32.87], [5.47, 11.09, 32.06], [1.04, 9.02, 31.22], [6.49, 4.18, 43.84], [0.16, 4.65, 42.88], [7.34, 2.98, 42.07], [7.3, 5.8, 41.61], [5.5, 5.54, 40.73], [1.01, 3.46, 39.88], [6.33, 4.39, 39.38], [0.17, 4.61, 38.54], [7.34, 2.97, 37.73], [7.34, 5.74, 37.17], [5.5, 5.53, 36.36], [1.02, 3.45, 35.52], [6.35, 4.37, 35.02], [0.17, 4.6, 34.18], [7.3, 3.01, 33.3], [7.3, 5.78, 32.88], [5.53, 5.52, 31.98], [1.09, 3.32, 31.12], [1.16, 0.49, 43.84], [2.82, 0.95, 42.88], [2.01, 10.37, 42.07], [1.97, 2.1, 41.61], [0.17, 1.84, 40.73], [3.67, 10.86, 39.88], [1.0, 0.69, 39.38], [2.84, 0.92, 38.54], [2.01, 10.36, 37.73], [2.01, 2.04, 37.17], [0.18, 1.83, 36.36], [3.68, 10.85, 35.55], [1.02, 0.68, 35.04], [2.84, 0.91, 34.22], [1.99, 10.4, 33.38], [2.02, 2.02, 32.84], [0.15, 1.81, 32.06], [3.77, 10.7, 31.1], [1.16, 6.03, 43.84], [2.82, 6.5, 42.88], [2.01, 4.83, 42.07], [1.97, 7.65, 41.61], [0.17, 7.39, 40.73], [3.67, 5.31, 39.88], [1.0, 6.24, 39.38], [2.84, 6.46, 38.54], [2.01, 4.82, 37.73], [2.01, 7.59, 37.17], [0.17, 7.37, 36.36], [3.68, 5.3, 35.52], [1.02, 6.21, 35.03], [2.84, 6.46, 34.18], [1.98, 4.87, 33.26], [2.02, 7.63, 32.87], [0.22, 7.4, 32.02], [3.77, 5.2, 30.89]], "largest_force_eV_per_A": 0.079}, "notes_on_the_results": {"warnings": ["The Fermi level has reached r²SCAN's own valence band, whose carriers hold it back, so the barriers are less sure. The edges are read just behind the relaxed atoms."]}, "run_times": ["structure search with the learned potential PET-MAD and D3 (180 atoms): 606 s on 16 vCPUs (AMD EPYC).", "r²SCAN+rVV10 potentials and edges of a bulk crystal in our DFT code (12 atoms): 12 s on 16 vCPUs (AMD EPYC).", "HSE06 band edges of a bulk crystal in our DFT code (12 atoms): 29 s on 16 vCPUs (AMD EPYC).", "r²SCAN+rVV10 relaxation of a slab in our DFT code, 3 runs (72 to 180 atoms): 80 to 571 s each on 16 vCPUs (AMD EPYC, Intel Xeon).", "r²SCAN+rVV10 single point of a slab in our DFT code (180 atoms): 532 s on 60 vCPUs (Intel Xeon).", "r²SCAN+rVV10 single point of a slab in our DFT code, 2 runs (72 to 108 atoms): 95 to 103 s each on 16 vCPUs (AMD EPYC)."]}